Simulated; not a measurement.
{"subject": "Segregation of F to the (21-31) twin boundary of Ru (hcp)", "series": ["Guests at the (21-31) twin boundary of Ru (hcp), in which the guest changes", "F at the grain boundaries of Ru (hcp), in which the boundary changes", "F at the (21-31) twin boundary of hcp metals, in which the host changes"], "method": "Plane-wave PAW r²SCAN, at a cutoff of 570 eV, with no spin–orbit coupling, zero-point energy or entropy. The periodic cell has 168 sites and one guest for every 0.93 nm² of the boundary, 8.9 Å from its images. Its size is fixed, and its second boundary, whose atoms are held, is 12.4 Å away. The learned potential PET-MAD proposed forms at the boundary from 80 starts. r²SCAN relaxed 7 of those forms, mostly the likeliest to be lowest. The perfect crystal, in a cell of 96 sites, was searched likewise. The starts had the guest both on sites and in holes, and an atom that it replaces goes to the perfect crystal. A guest beside a vacancy wasn't tried, and a large one may lie lower there. Relaxations ran to 0.015 eV/Å, looser than the program's default, on 4 k-points with a Gaussian smearing of 0.25 eV. Each energy is a single point on 25 k-points, at a smearing of 0.15 eV, with a search for lower electronic states, extrapolated to no smearing. In those the program solves a few k-points and interpolates to the rest, which isn't its default, and the search's trials take a coarser mesh. The other cells' meshes are about as dense. The other methods are such single points on r²SCAN's lowest structures, scaled to their own volume of Ru: PBEsol (510 eV, lengths × 0.9954) and RPBE (510 eV, lengths × 1.0116). Neighbours are an element's atoms up to 1.25 times as far as its nearest. A segregation energy is a form's energy less that of the guest's lowest form in the perfect crystal, so a negative one means that the boundary binds it. Whether the guest would dissolve or precipitate isn't tested.", "known_errors": "In our tests on 14 cases in metals, twice the area moved the lowest segregation energy by 0.04 eV on average (6% of the mean size, and at most 0.20 eV), and the change in the work of separation by 0.05 eV on average (5% of the mean size, and at most 0.39 eV). Harder searches on other potentials found a form over 0.05 eV lower, in the bulk or at the boundary, in none of 40 random cases, and on the faces in 1 of 40.", "lab_check": "This sort missed its lab check, of segregation energies in metals. Differences between guests' enthalpies in one metal were off by 0.43 eV, or 139% of their measured size. The median of three of our higher-energy boundaries stood for a polycrystal. Ours is the lowest site's energy at 0 K, while a measurement is made hot, and averages over many sites.", "clean_boundary": {"method": "r²SCAN", "crystal": "hcp", "disorientation_deg": 31.92, "energy_J_m2": 1.965, "excess_volume_A": 0.3, "work_of_separation_J_m2": 5.08, "roomiest_hole_radius_A": 2.09, "roomiest_hole_radius_in_the_bulk_A": 1.89, "repeat_in_coincidence_cells": 1, "found_by": "A search of 1,665 trials on interatomic potentials, ranked by the learned PET-MAD, varied the grains' slide, the boundary's number of atoms and its repeat, at the crystal's composition. r²SCAN relaxed the lowest candidates, and this is the lowest of those that ended soundly, or the simplest that ties with it."}, "in_the_perfect_crystal": [{"form": "in place of Ru", "r²SCAN": {"site_without_the_guest": {"neighbours": "12 Ru at a mean 2.67 Å", "Voronoi_volume_A3": 13.5}, "guest_off_that_site_A": 0.73, "guest_to_neighbours_A": {"Ru": [2.14, 2.15, 2.15]}, "guest_Voronoi_volume_A3": 13.5, "largest_move_of_the_host_A": 0.06, "guest_Bader_charge_e": -0.68}}, {"form": "interstitial", "r²SCAN": {"nearest_site_of_the_clean_cell_A": 1.68, "guest_to_neighbours_A": {"Ru": [1.99, 1.99, 1.99, 2.32, 2.32, 2.32]}, "guest_Voronoi_volume_A3": 9.9, "largest_move_of_the_host_A": 0.3, "guest_Bader_charge_e": -0.73, "above_the_lowest_eV": 1.62}}], "at_the_boundary": [{"form": "in place of Ru, 0.8 Å from the plane", "such_places_per_nm2": 3.21, "r²SCAN": {"site_without_the_guest": {"neighbours": "10 Ru at a mean 2.63 Å", "Voronoi_volume_A3": 14.2}, "guest_off_that_site_A": 0.88, "guest_to_neighbours_A": {"Ru": [2.09, 2.17, 2.24]}, "guest_Voronoi_volume_A3": 14.2, "largest_move_of_the_host_A": 0.15, "guest_Bader_charge_e": -0.71, "segregation_energy_eV": -2.18}}, {"form": "in place of Ru, 0.6 Å from the plane (the roomiest site)", "such_places_per_nm2": 3.21, "r²SCAN": {"site_without_the_guest": {"neighbours": "10 Ru at a mean 2.72 Å", "Voronoi_volume_A3": 15.6}, "guest_off_that_site_A": 0.83, "guest_to_neighbours_A": {"Ru": [2.16, 2.21, 2.31]}, "guest_Voronoi_volume_A3": 15.9, "largest_move_of_the_host_A": 0.08, "guest_Bader_charge_e": -0.71, "segregation_energy_eV": -2.05}}, {"form": "in place of Ru, 0.8 Å from the plane", "such_places_per_nm2": 3.21, "r²SCAN": {"site_without_the_guest": {"neighbours": "10 Ru at a mean 2.61 Å", "Voronoi_volume_A3": 13.8}, "guest_off_that_site_A": 0.82, "guest_to_neighbours_A": {"Ru": [2.03, 2.15, 2.2]}, "guest_Voronoi_volume_A3": 14.3, "largest_move_of_the_host_A": 0.12, "guest_Bader_charge_e": -0.7, "segregation_energy_eV": -2.05}}, {"form": "in place of Ru, on the plane", "such_places_per_nm2": 3.21, "r²SCAN": {"site_without_the_guest": {"neighbours": "10 Ru at a mean 2.65 Å", "Voronoi_volume_A3": 14.7}, "guest_off_that_site_A": 0.79, "guest_to_neighbours_A": {"Ru": [2.19, 2.27, 2.27, 2.61]}, "guest_Voronoi_volume_A3": 14.9, "largest_move_of_the_host_A": 0.14, "guest_Bader_charge_e": -0.72, "segregation_energy_eV": -2.01}}, {"form": "interstitial, 0.5 Å from the plane", "such_places_per_nm2": 3.21, "r²SCAN": {"nearest_site_of_the_clean_cell_A": 1.64, "guest_to_neighbours_A": {"Ru": [2.06, 2.13, 2.13, 2.39]}, "guest_Voronoi_volume_A3": 12.2, "largest_move_of_the_host_A": 0.43, "guest_Bader_charge_e": -0.71, "segregation_energy_eV": -1.91}}, {"form": "in place of Ru, 3.7 Å from the plane (the tightest site)", "such_places_per_nm2": 3.21, "r²SCAN": {"site_without_the_guest": {"neighbours": "12 Ru at a mean 2.65 Å", "Voronoi_volume_A3": 13.2}, "guest_off_that_site_A": 0.62, "guest_to_neighbours_A": {"Ru": [2.22, 2.22, 2.35, 2.36, 2.77]}, "guest_Voronoi_volume_A3": 13.1, "largest_move_of_the_host_A": 0.11, "guest_Bader_charge_e": -0.7, "segregation_energy_eV": -0.68}}], "lowest_form": {"segregation_energy_eV": {"r²SCAN": -2.18, "PBEsol": -2.24, "RPBE": -2.03}, "agreement": "The methods agree on the sign. In r²SCAN, PBEsol and RPBE the boundary binds the guest. They span 0.21 eV, or 9% of the largest."}, "cohesion": {"method": "The cell is parted at the weakest cut that was found for the clean boundary (others may be as weak) by 13 Å of vacuum, with a dipole correction, and relaxed. The change in the work of separation is the guest's energy on the faces less that in its lowest form at the boundary (Rice and Wang's measure), so a positive one strengthens it and a negative one embrittles it. This is ideal brittle parting, with no plasticity, and it matters only as far as the guest gathers there. r²SCAN relaxed 4 of the potential's forms on the faces.", "lab_check": "This sort passed its lab check, of the sign of a guest's effect on cohesion in metals. Most of those measurements are loose, and the size of the change is unchecked.", "doubts": ["Some of these results are doubtful; see the notes after them."], "with_the_guest_in_its_lowest_form_on_or_just_under_either_face": {"form": "added, 1.6 Å beyond the outermost plane of a face", "r²SCAN": {"guest_to_neighbours_A": {"Ru": [2.07, 2.14]}, "largest_move_of_the_host_A": 0.07, "guest_Bader_charge_e": -0.67, "change_in_work_function_eV": 0.36, "segregation_energy_eV": -5.63}, "change_in_work_of_separation_eV_per_guest": {"r²SCAN": -3.45, "PBEsol": -3.64, "RPBE": -3.55}, "at_this_coverage": {"r²SCAN": {"J_m2": -0.59, "percent_of_the_clean_work": -11.6}}, "agreement": "The methods agree on the sign. In r²SCAN, PBEsol and RPBE it lowers the work of separation of the boundary. They span 0.19 eV, or 5% of the largest."}, "with_the_guest_left_where_that_cut_finds_it": {"form": "1.1 Å beyond the outermost plane of a face, with one Ru site left empty 2.7 Å away", "r²SCAN": {"site_without_the_guest": {"neighbours": "7 Ru at a mean 2.62 Å"}, "guest_off_that_site_A": 2.73, "guest_to_neighbours_A": {"Ru": [2.03, 2.16]}, "largest_move_of_the_host_A": 0.12, "guest_Bader_charge_e": -0.66, "change_in_work_function_eV": 0.21, "segregation_energy_eV": -5.26}, "change_in_work_of_separation_eV_per_guest": {"r²SCAN": -3.08, "PBEsol": -3.29, "RPBE": -3.28}, "at_this_coverage": {"r²SCAN": {"J_m2": -0.53, "percent_of_the_clean_work": -10.4}}, "agreement": "The methods agree on the sign. In r²SCAN, PBEsol and RPBE it lowers the work of this parting, which isn't the easiest. They span 0.21 eV, or 6% of the largest."}, "notes_on_the_results": {"doubts": ["In r²SCAN, on the faces, the cell without the guest is magnetic, which may be an artefact."]}}, "structure": {"about": "The lowest form at the boundary, relaxed in r²SCAN, in Å, from the guest outwards. The boundary is normal to z.", "cell": [[8.669, 6.17, 0.0], [-6.474, 6.17, 0.0], [0.0, 0.0, 24.867]], "atoms": "F 0.00 0.00 0.00; Ru 0.29 0.56 -1.99; Ru 0.99 -1.04 1.63; Ru -1.58 -1.34 0.85; Ru -2.36 0.22 -1.31; Ru 2.46 1.10 0.91; Ru -0.82 0.65 2.70; Ru 0.34 -2.94 -0.17; Ru -2.61 1.12 0.89; Ru 2.78 0.20 -1.34; Ru 1.35 -1.83 -2.15; Ru 0.62 2.75 1.74; Ru 1.61 2.73 -0.99; Ru -1.10 3.20 -0.17; Ru -1.19 -1.61 -2.80; Ru 3.53 -1.31 0.79; Ru 1.70 0.95 3.38; Ru -1.58 2.17 -2.90; Ru -0.48 -3.13 2.51; Ru -2.02 -3.48 -0.99; Ru 2.05 -3.40 1.75; Ru -1.89 3.03 2.47; Ru 2.06 0.08 -3.86; Ru 0.28 -1.17 4.22; Ru -2.25 -1.46 3.49; Ru 0.96 2.45 -3.62; Ru -3.49 2.71 -0.97; Ru -4.12 -1.01 1.65; Ru -0.45 0.37 -4.52; Ru -3.69 -1.85 -2.16; Ru 2.79 -1.46 3.48; Ru -2.97 -3.36 1.73; Ru -0.07 4.32 -2.14; Ru -3.35 0.94 3.39; Ru -2.96 0.07 -3.91; Ru -0.14 -4.00 -2.92; Ru 4.93 0.85 0.16; Ru 3.49 2.17 -2.93; Ru 3.16 3.04 2.49; Ru 4.22 0.64 2.71; Ru 3.87 -1.63 -2.82; Ru -0.09 2.60 4.37; Ru 0.63 -2.05 -4.69; Ru 3.98 3.30 -0.19; Ru -4.76 0.49 -2.12; Ru -5.19 0.81 0.16; Ru -1.18 -5.07 0.93; Ru 2.08 4.84 0.81; Ru -1.53 0.48 5.23; Ru 5.35 0.48 -2.11; Ru 1.34 -3.57 4.38; Ru -2.65 -3.71 -3.65; Ru 2.44 4.55 -2.83; Ru 1.37 4.68 3.46; Ru -1.88 -1.76 -5.43; Ru -4.09 2.45 -3.65; Ru 0.98 0.79 5.97; Ru -1.19 -3.28 5.10; Ru -0.86 -5.99 -1.34; Ru -0.79 4.12 -4.69; Ru 6.00 -1.02 1.63; Ru -2.25 2.01 -5.55; Ru 3.51 0.47 5.25; Ru 2.43 2.89 5.09; Ru -2.62 2.90 5.09; Ru 4.58 0.36 -4.58; Ru -4.78 -1.17 4.24; Ru -5.87 0.65 2.73; Ru 3.16 -1.75 -5.41; Ru -1.92 -5.23 3.39; Ru 2.78 2.01 -5.55; Ru 1.34 -0.12 -6.43; Ru 2.06 -1.63 6.12; Ru 0.27 2.30 -6.30; Ru -3.71 -3.57 4.38; Ru -4.41 -2.05 -4.71; Ru 5.32 -1.17 4.22; Ru -0.83 -4.15 -5.56; Ru -2.98 -1.63 6.12; Ru -0.46 -1.34 6.87; Ru -5.51 0.36 -4.59; Ru 1.74 4.41 -5.43; Ru -1.18 0.19 -7.16; Ru -4.06 0.79 5.97; Ru -3.69 -0.12 -6.45; Ru -0.83 2.43 6.99; Ru 1.69 -3.87 -6.30; Ru 0.64 4.54 6.11; Ru -0.10 -2.23 -7.33; Ru 0.59 -3.73 7.00; Ru -3.36 -3.87 -6.30; Ru 3.86 0.19 -7.16; Ru 7.15 0.07 -3.91; Ru -2.26 0.32 7.83; Ru 2.79 0.31 7.83; Ru 1.70 2.73 7.71; Ru 4.59 -1.34 6.87; Ru -6.59 0.47 5.26; Ru -1.53 3.94 -7.32; Ru 6.03 0.78 5.97; Ru 4.22 2.43 6.99; Ru 0.24 0.61 8.52; Ru 2.42 -1.94 -8.04; Ru 2.06 1.83 -8.19; Ru -1.92 -3.44 7.72; Ru -2.62 -1.94 -8.05; Ru -3.35 2.73 7.71; Ru -2.99 1.83 -8.19; Ru -5.51 -1.34 6.87; Ru 0.63 -0.28 -9.02; Ru 1.37 -1.77 8.77; Ru 6.39 -0.12 -6.45; Ru 0.99 4.23 -8.05; Ru -0.46 2.12 -8.92; Ru -5.15 -2.23 -7.33; Ru -1.56 -4.34 -8.19; Ru -6.23 0.19 -7.17; Ru -3.68 -1.77 8.77; Ru -1.14 -1.48 9.50; Ru -4.81 0.61 8.52; Ru -0.05 4.40 8.77; Ru -0.84 -5.86 7.83; Ru 0.97 -4.05 -8.93; Ru -1.89 0.01 -9.71; Ru -1.53 2.30 9.60; Ru 5.28 0.61 8.52; Ru -4.42 -0.28 -9.03; Ru 3.16 0.01 -9.71; Ru -0.81 -2.39 -9.92; Ru 4.59 2.12 -8.93; Ru -0.11 -3.87 9.60; Ru 3.90 -1.48 9.50; Ru 3.51 2.30 9.60; Ru 2.04 0.20 10.33; Ru 0.97 2.53 10.27; Ru 5.68 -0.29 -9.03; Ru -3.01 0.20 10.33; Ru -2.23 3.78 -9.93; Ru 2.48 4.69 9.50; Ru 2.81 3.78 -9.93; Ru 1.38 1.66 -10.78; Ru 1.71 -2.13 -10.68; Ru -0.41 0.50 11.10; Ru 2.40 -3.64 10.27; Ru -2.65 -3.64 10.27; Ru -3.33 -2.13 -10.68; Ru 0.28 4.04 -10.68; Ru -3.66 1.66 -10.79; Ru -0.10 -0.45 -11.50; Ru 0.72 -2.03 11.45; Ru -1.18 1.96 -11.60; Ru -2.24 -4.51 -10.79; Ru -6.94 0.01 -9.71; Ru 4.64 0.50 11.10; Ru -0.70 4.14 11.45; Ru 0.25 -4.21 -11.60; Ru -5.46 0.50 11.10; Ru 3.87 1.96 -11.60; Ru -4.33 -2.03 11.45; Ru 2.48 -0.19 -12.28; Ru 7.09 0.20 10.33; Ru 4.95 -0.45 -11.50; Ru -2.57 -0.19 -12.28; Ru -5.14 -0.45 -11.50; Ru -1.64 -2.65 12.24; Ru 1.99 3.52 12.24; Ru 3.41 -2.65 12.24; Ru 1.06 5.98 -12.28"}, "run_times": ["relaxations with the learned potential PET-MAD, which propose the guest's sites, 4 runs (96 to 168 atoms): 73 to 475 s each on 16 vCPUs (AMD EPYC, Intel Xeon).", "r²SCAN relaxation, 6 runs (96 to 97 atoms): 98 to 581 s each on 8 vCPUs (AMD EPYC).", "r²SCAN single point, with a search for lower electronic states, in the DFT code, 3 runs (96 to 97 atoms): 32 to 35 s each on one H200.", "PBEsol stresses of the perfect crystal, for its lattice, in the DFT code (2 atoms): 13 s on 16 vCPUs (AMD EPYC).", "PBEsol single point, with a search for lower electronic states, in the DFT code, 2 runs (96 atoms): 569 to 677 s each on 8 vCPUs (AMD EPYC).", "RPBE stresses of the perfect crystal, for its lattice, in the DFT code (2 atoms): 13 s on 16 vCPUs (AMD EPYC).", "RPBE single point, with a search for lower electronic states, in the DFT code, 2 runs (96 atoms): 547 to 587 s each on 8 vCPUs (AMD EPYC).", "r²SCAN relaxation, 9 runs (168 to 169 atoms): 318 to 1,516 s each on 16 vCPUs (AMD EPYC, AMD EPYC 9755, Intel Xeon).", "r²SCAN single point, with a search for lower electronic states, in the DFT code, 6 runs (168 to 169 atoms): 1,736 to 8,447 s each on 16 vCPUs (AMD EPYC, Intel Xeon, Intel Xeon Platinum 8259CL).", "r²SCAN single point, with a search for lower electronic states, in the DFT code, in which at least one calculation stopped for want of memory (168 atoms): 1,932 s on 16 vCPUs (AMD EPYC).", "r²SCAN single point, with a search for lower electronic states, in the DFT code, 9 runs (168 to 169 atoms): 110 to 478 s each on one H100.", "PBEsol single point, with a search for lower electronic states, in the DFT code, 5 runs (168 to 169 atoms): 35 to 68 s each on one H100.", "RPBE single point, with a search for lower electronic states, in the DFT code, 5 runs (168 to 169 atoms): 38 to 83 s each on one H100.", "r²SCAN relaxation, 10 runs (168 to 169 atoms): 47 to 205 s each on one H100."]}